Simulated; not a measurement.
{"formula": "Na3P", "space_group": "P6_3cm", "property": "effective masses", "method": {"name": "r²SCAN without spin–orbit coupling or phonons, as the bare bands' conductivity masses, averaged over each edge's carriers at 300 K", "program": "The DFT code and BoltzTraP2 26.3.1", "known_error": "In our tests against HSE06 with spin–orbit coupling, r²SCAN's mean masses were 8% off for the electrons of 12 semiconductors and 13% off for the holes of nine, which were mostly too light."}, "notes": ["A carrier's mass is the harmonic mean over directions.", "The distance to the next band is the least at one k-point, among the states within 0.1 eV of the edge."], "values": {"electron_mass_mₑ": 0.15, "electron_masses_by_direction_mₑ": {"in the ab plane": 0.16, "along c": 0.14}, "electron_density_of_states_mass_mₑ": 0.14, "effective_density_of_conduction_states_at_300_K_per_cm3": 1.4e+18, "conduction_bottom_at": "Γ", "distance_to_the_next_conduction_band_eV": 1.02, "hole_mass_mₑ": 2.1, "hole_masses_by_direction_mₑ": {"in the ab plane": 1.6, "along c": 5.8}, "hole_density_of_states_mass_mₑ": 4.5, "effective_density_of_valence_states_at_300_K_per_cm3": 2.4e+20, "valence_top_at": "Γ", "distance_to_the_next_valence_band_eV": 0.0}, "structure": {"cell": {"a": 8.546, "c": 8.766}, "sites": [["Na", "2a", 0, 0, 0], ["Na", "4b", "1/3", "2/3", 0.0542], ["Na", "6c", 0.3056, 0, 0.2046], ["Na", "6c", 0.3579, 0, 0.8662], ["P", "6c", 0.3313, 0, 0.5354]], "relaxed_in": "r²SCAN", "starting_structure": "a guess, made by putting other elements into another crystal's structure, and relaxing or resizing it with learned potentials"}, "ground_state": {"method": "r²SCAN", "program": "dft", "energy_above_hull_meV_per_atom": 0, "magnetic_order": "none"}, "notes_on_the_results": {"notes": ["Two bands meet at the valence top, to within 5 meV.", "The remaining notes are on the crystal's structure and ground state.", "At its size, the gap in r²SCAN is typically 20 to 40% too narrow, by our tests, and can be under half the real one."]}, "run_times": {"this_property": ["r²SCAN single point with band energies, 6 runs (24 atoms, 4×4×4 k-mesh): from 8 s (bands at 15 k-points) to 56 s (bands at 158 k-points) on 16 vCPUs, summing to 3.6 min.", "BoltzTraP2, band interpolation and Boltzmann transport (24 atoms, 10 bands, 278 irreducible k-points): 11 s on 4 vCPUs (AMD EPYC).", "Together these used 58 vCPU-minutes."]}}